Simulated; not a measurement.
{"series": "Pairs of an interstitial H with a defect on a site of O in zircon-type HfSiO4, at the charge 0", "what_changes": "the partner", "about": "These values are gathered from the members' own records, and the series may have further members that aren't given here. A pair of members is compared in the methods that have both. The methods disagree on it if two put it in opposite orders, each by more than any stated margin, and it's otherwise too close to tell if one is within that margin. Signs are counted likewise. A percentage is null where the mean size is within the margin. Agreement between methods doesn't show that they're right.", "quantities": [{"quantity": "the relaxation volume, in Å³", "methods_and_checks": ["Plane-wave PAW DFT, from supercells' stresses, with each method on its own lattice. Against measurements, and as a share of their mean size, HSE06 missed the volumes of 12 dopants in Si, Ge, GaAs and diamond by 20% on average, the pressure shifts of 16 levels in Si, Ge, GaAs and InP by 19%, and the traceless dipoles of 6 defects in Si and diamond by 26%, with every clear sign right. Most of those levels' shifts are largely the band's own. No other host was checked, and so no oxide or nitride."], "members": [{"member": "F on a site of O", "HSE06": 2.5, "DD-r²SCAN": 2.2, "r²SCAN": 2.3}, {"member": "N on a site of O", "HSE06": 3.1, "DD-r²SCAN": 3.1, "r²SCAN": 3.1}], "agreement": {"margin": 0.7, "all methods": {"on_each_member's_sign": {"agree": 2, "disagree": 0}, "on_each_pair's_order": {"agree": 0, "disagree": 0, "too_close_to_tell": 1}}, "DD-r²SCAN against HSE06": {"on_each_member's_sign": {"agree": 2, "disagree": 0}, "on_each_pair's_order": {"agree": 0, "disagree": 0, "too_close_to_tell": 1}, "mean_difference": -0.15, "mean_absolute_difference_as_percent_of_the_mean_size": 5.4, "mean_absolute_difference_in_changes_between_members_as_percent_of_their_mean_size": null}, "r²SCAN against HSE06": {"on_each_member's_sign": {"agree": 2, "disagree": 0}, "on_each_pair's_order": {"agree": 0, "disagree": 0, "too_close_to_tell": 1}, "mean_difference": -0.1, "mean_absolute_difference_as_percent_of_the_mean_size": 3.6, "mean_absolute_difference_in_changes_between_members_as_percent_of_their_mean_size": null}}}]}